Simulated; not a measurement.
{"material": "R-3m Bi₂Se₃(0001) on Fdd2 Ag₂O₃(110)", "family": "junctions of semiconductors and insulators", "design": {"substrate": "Ag2O3", "film": "Bi2Se3", "fit": 1}, "method": "One abrupt interface between two stoichiometric slabs in vacuum, at 0 K, with the film strained to the substrate. Indices are on the axes of each space group's standard setting. Each crystal was relaxed beforehand in r²SCAN+rVV10 in VASP. The learned potential PET-MAD ranked its faces and endings, and with D3 chose the arrangement, and but for magnetic metals and some other magnets set the film's thinning and inner displacements and each slab's far face, which DFT holds as they are. r²SCAN+rVV10 in our DFT code (PAW, 480 eV, dipole correction) relaxed up to 6 Å on each side of the interface, and the same atoms of each slab alone, for up to three pairs of endings. The values are those of the pair with the highest work of separation less the cost of its two cuts, which is the potential's less what the bare slabs gain in DFT. Band edges are those of the unstrained bulk crystals in HSE06, plus any spin–orbit shift, lined up by the atoms' potentials in each slab's middle, and followed to the interface along any field there. The spin–orbit shifts of Bi₂Se₃ are HSE06's own, on that build. They're how far the whole zone's edges move, against the mean potential, when the coupling is turned on. The spin–orbit shifts of Ag₂O₃ are from r²SCAN in VASP.", "check_against_measurements": {"summary": "The valence offsets were compared with published measurements on 103 pairs, whatever face was measured, and the conduction offsets on 40, many of them derived from measured gaps. They were 0.91 and 0.93 eV off (root mean square). Half of the valence offsets were within 0.38 eV, but 19 missed by over 1 eV, and the worst by 3.9 eV. Sorted afterwards, those with a face that is said to be made neutral by a partly filled plane, or with a warning of a field, did no better than predicting no change, and those with a gap of over 6 eV were about 1.2 eV off. The work and the dipole are unchecked. About a fifth of the library was added after this comparison: most of its magnets, ordered alloys and semimetals, every crystal of over 24 atoms, and those with Pr, Nd or a noble gas.", "properties": {"valence offset": {"bar": "missed, with a mean error in a change of 0.92 eV, against a bar of 0.35 and 1.76 for predicting no change", "least_change_taken_as_resolved": "0.95 eV"}, "conduction offset": {"bar": "missed, with a mean error in a change of 0.70 eV, against a bar of 0.35 and 1.42 for predicting no change", "least_change_taken_as_resolved": "0.95 eV"}}}, "known_limit": "Our DFT code often warns that a k-mesh, which is shifted off Γ, lacks the crystal's symmetry. For 107 bulk crystals with that warning, the HSE06 gaps were within 0.1 eV of VASP's. Its effect on the slabs is untested.", "warnings": ["Nothing tests how far the two crystals would react in time, or whether this interface could be grown. Other faces, endings or oxygen contents can give very different values."], "caution": "Some of these results are doubtful; see the notes after them.", "substrate": {"formula": "Ag2O3", "space_group": "Fdd2", "lattice_lengths_A": [10.478, 12.9, 3.621], "face": "(110)", "cells_in_the_ending": 1, "outer_planes_before_relaxing": "O, Ag at 0.7 Å, AgO₂ at 1.4 Å, AgO₂ at 2.7 Å (the cut goes through a plane of O₂, and leaves it partly filled, with O)", "on_the_relaxed_bare_face": "each element's outermost atom lies at a depth of 0.0 Å for O and 0.9 Å for Ag", "hse06_gap_eV": 1.67, "r2scan_rvv10_gap_without_spin_orbit_coupling_eV": 0.71, "spin_orbit_coupling_included": true, "bare_ionisation_energy_eV": 8.02, "bare_electron_affinity_eV": 6.35}, "film": {"formula": "Bi2Se3", "space_group": "R-3m", "lattice_lengths_A": [4.148, 4.148, 29.205], "face": "(0001)", "cells_in_the_ending": 1, "outer_planes_before_relaxing": "Se, Bi at 1.6 Å", "on_the_relaxed_bare_face": "each element's outermost atom lies at a depth of 0.0 Å for Se and 1.5 Å for Bi", "note": "The lattice lengths are the unstrained crystal's, and the bare levels the strained film's.", "hse06_gap_eV": null, "r2scan_rvv10_gap_without_spin_orbit_coupling_eV": 0.57, "spin_orbit_coupling_included": true, "bare_ionisation_energy_eV": null, "bare_electron_affinity_eV": null}, "fit": "4 cells of Bi₂Se₃(0001) on 2 of Ag₂O₃(110), with [10-10] along [001], in 60.2 Å² and 180 atoms; the film is strained by +0.8% and +0.2% in the plane and −0.4% along its normal", "values": {"valence_offset_eV": null, "conduction_offset_eV": null, "work_of_separation_J_per_m2": 1.16, "shortest_distance_across_A": 1.72, "interface_dipole_eV": -1.41, "alignment": null}, "standard_errors": {}, "definitions": {"valence_offset_eV": "The film's valence edge less the substrate's.", "conduction_offset_eV": "The film's conduction edge less the substrate's.", "work_of_separation_J_per_m2": "The energy to part the interface into two relaxed slabs, with the film still strained.", "shortest_distance_across_A": "The shortest distance between an atom of the substrate and one of the film.", "interface_dipole_eV": "How far joining raises the film's levels against the substrate's, from where a common vacuum level puts them."}, "search": ["the learned potential PET-MAD, with D3's dispersion, relaxed 32 placings, and has a work of separation of 1.25 J/m² for this one", "Ag₂O₃ ends, before relaxing and in one cell of its face, in O, Ag at 0.7 Å, AgO₂ at 1.4 Å, AgO₂ at 2.7 Å (the cut goes through a plane of O₂, and leaves it partly filled, with O)", "Bi₂Se₃ ends, before relaxing and in one cell of its face, in Se, Bi at 1.6 Å"], "other_endings": [], "bonding": "shortest distance across 1.72 Å (Se–O, the film's atom first); contacts within 1.17 times their covalent radii and 0.7 Å of both atoms' shortest: Se–O 5.0 per nm² at 1.72–1.79 Å, Bi–O 3.3 per nm² at 2.29–2.31 Å, Se–Ag 3.3 per nm² at 2.43–2.82 Å", "structure": {"cell_A": [[7.242, 0.0, 0.0], [0.0, 8.309, 0.0], [0.0, 0.0, 67.2]], "symbols": "O Ag O Ag O O Ag O Ag O O Ag O Ag O O Ag O Ag O O Ag O Ag O O Ag O Ag O O Ag O Ag O O Ag O Ag O O Ag O Ag O O Ag O Ag O O Ag O Ag O O Ag O Ag O O Ag O Ag O O Ag O Ag O O Ag O Ag O O Ag O Ag O O Ag O Ag O O Ag O Ag O O Ag O Ag O O Ag O Ag O O Ag O Ag O O Ag O Ag O O Ag O Ag O O Ag O Ag O Se Bi Se Bi Se Se Bi Se Bi Se Se Bi Se Bi Se Se Bi Se Bi Se Se Bi Se Bi Se Se Bi Se Bi Se Se Bi Se Bi Se Se Bi Se Bi Se Se Bi Se Bi Se Se Bi Se Bi Se Se Bi Se Bi Se Se Bi Se Bi Se", "substrate_atoms": 120, "positions_from_the_learned_potential_A": [[3.3, 2.69, 7.48], [1.52, 2.51, 8.19], [1.36, 4.85, 8.78], [1.6, 6.9, 9.03], [2.19, 0.57, 8.96], [0.46, 2.49, 10.11], [7.22, 4.43, 10.16], [3.27, 6.42, 10.29], [2.68, 1.22, 10.81], [1.44, 8.16, 11.52], [2.31, 4.09, 11.62], [2.73, 6.85, 12.23], [3.2, 1.68, 12.76], [0.0, 3.65, 13.01], [0.49, 5.61, 13.06], [2.3, 7.49, 14.12], [1.81, 1.15, 14.17], [1.4, 3.11, 14.4], [0.91, 6.24, 14.92], [3.28, 4.9, 15.62], [0.56, 0.75, 15.62], [0.91, 3.56, 16.31], [1.4, 6.69, 16.84], [1.81, 0.34, 17.07], [2.3, 2.31, 17.12], [0.49, 4.19, 18.18], [0.0, 6.16, 18.23], [3.21, 8.12, 18.46], [2.72, 2.94, 18.99], [1.47, 1.6, 19.69], [2.37, 5.75, 19.69], [2.72, 0.26, 20.38], [3.21, 3.39, 20.91], [0.0, 5.35, 21.14], [0.49, 7.32, 21.19], [2.3, 0.89, 22.25], [1.81, 2.86, 22.3], [1.4, 4.81, 22.53], [0.91, 7.95, 23.06], [3.28, 6.61, 23.75], [0.56, 2.45, 23.75], [0.91, 5.27, 24.45], [1.4, 0.09, 24.97], [1.81, 2.05, 25.21], [2.3, 4.02, 25.25], [0.49, 5.89, 26.32], [7.2, 7.85, 26.34], [3.19, 1.52, 26.61], [2.69, 4.7, 27.12], [1.4, 3.41, 27.83], [2.33, 7.44, 27.75], [2.62, 2.02, 28.52], [3.12, 5.19, 29.11], [7.14, 7.08, 29.24], [0.47, 0.68, 29.3], [2.29, 2.76, 30.38], [1.53, 4.66, 30.4], [1.18, 6.59, 30.71], [0.68, 1.41, 31.3], [0.67, 4.6, 32.45], [6.92, 2.69, 7.48], [5.14, 2.51, 8.19], [4.98, 4.85, 8.78], [5.22, 6.9, 9.03], [5.81, 0.57, 8.96], [4.08, 2.49, 10.11], [3.59, 4.43, 10.16], [6.89, 6.42, 10.29], [6.3, 1.22, 10.81], [5.07, 8.16, 11.52], [5.93, 4.09, 11.62], [6.35, 6.85, 12.23], [6.82, 1.68, 12.76], [3.63, 3.65, 13.01], [4.11, 5.61, 13.06], [5.92, 7.49, 14.12], [5.44, 1.15, 14.17], [5.02, 3.11, 14.4], [4.53, 6.24, 14.92], [6.9, 4.9, 15.62], [4.18, 0.75, 15.62], [4.53, 3.56, 16.31], [5.02, 6.69, 16.84], [5.44, 0.34, 17.07], [5.92, 2.31, 17.12], [4.11, 4.19, 18.18], [3.63, 6.16, 18.23], [6.83, 8.12, 18.46], [6.34, 2.94, 18.99], [5.09, 1.6, 19.69], [5.99, 5.75, 19.69], [6.34, 0.26, 20.38], [6.83, 3.39, 20.91], [3.63, 5.35, 21.14], [4.11, 7.32, 21.19], [5.92, 0.89, 22.25], [5.44, 2.86, 22.3], [5.02, 4.81, 22.53], [4.53, 7.95, 23.06], [6.9, 6.61, 23.75], [4.18, 2.45, 23.75], [4.53, 5.27, 24.45], [5.02, 0.09, 24.97], [5.44, 2.05, 25.21], [5.92, 4.02, 25.25], [4.13, 5.9, 26.31], [3.61, 7.87, 26.35], [6.83, 1.5, 26.59], [6.33, 4.66, 27.14], [5.07, 3.3, 27.85], [5.9, 7.48, 27.76], [6.34, 1.92, 28.52], [6.69, 5.15, 29.07], [3.41, 7.17, 29.36], [3.92, 0.76, 29.38], [6.1, 2.56, 30.41], [4.82, 4.2, 30.0], [4.52, 6.61, 31.14], [4.23, 1.67, 31.3], [4.16, 4.65, 33.08], [6.46, 5.68, 59.72], [1.63, 5.68, 58.2], [0.41, 3.6, 56.27], [2.82, 3.59, 54.36], [1.61, 5.67, 52.81], [0.42, 3.6, 50.07], [2.83, 3.6, 48.52], [1.62, 5.67, 46.58], [0.41, 3.59, 44.66], [2.82, 3.59, 43.11], [1.63, 5.67, 40.36], [0.42, 3.6, 38.81], [2.82, 3.63, 36.86], [1.58, 5.82, 34.02], [0.15, 3.03, 33.24], [6.46, 1.52, 59.72], [1.63, 1.52, 58.2], [0.41, 7.75, 56.27], [2.82, 7.75, 54.36], [1.61, 1.52, 52.81], [0.42, 7.75, 50.07], [2.83, 7.75, 48.52], [1.62, 1.52, 46.58], [0.41, 7.75, 44.66], [2.82, 7.75, 43.11], [1.63, 1.52, 40.36], [0.42, 7.75, 38.81], [2.8, 7.66, 36.84], [1.63, 1.52, 35.24], [0.24, 8.04, 33.35], [2.84, 7.76, 59.72], [5.25, 7.76, 58.2], [4.03, 5.68, 56.27], [6.44, 5.67, 54.36], [5.23, 7.75, 52.81], [4.04, 5.67, 50.07], [6.45, 5.67, 48.52], [5.24, 7.75, 46.58], [4.03, 5.67, 44.66], [6.44, 5.67, 43.11], [5.25, 7.75, 40.36], [4.04, 5.67, 38.81], [6.53, 5.66, 36.88], [5.34, 7.77, 35.26], [4.07, 6.41, 32.77], [2.84, 3.6, 59.72], [5.25, 3.6, 58.2], [4.03, 1.52, 56.27], [6.44, 1.52, 54.36], [5.23, 3.59, 52.81], [4.04, 1.52, 50.07], [6.45, 1.52, 48.52], [5.24, 3.59, 46.58], [4.03, 1.52, 44.66], [6.44, 1.52, 43.11], [5.25, 3.6, 40.36], [4.04, 1.52, 38.81], [6.36, 1.58, 36.88], [5.11, 3.69, 34.9], [3.98, 1.46, 33.71]], "relaxed_positions_A": [[3.3, 2.69, 7.48], [1.52, 2.51, 8.19], [1.36, 4.85, 8.78], [1.6, 6.9, 9.03], [2.19, 0.57, 8.96], [0.46, 2.49, 10.11], [7.22, 4.43, 10.16], [3.27, 6.42, 10.29], [2.68, 1.22, 10.81], [1.44, 8.16, 11.52], [2.31, 4.09, 11.62], [2.73, 6.85, 12.23], [3.2, 1.68, 12.76], [0.0, 3.65, 13.01], [0.49, 5.61, 13.06], [2.3, 7.49, 14.12], [1.81, 1.15, 14.17], [1.4, 3.11, 14.4], [0.91, 6.24, 14.92], [3.28, 4.9, 15.62], [0.56, 0.75, 15.62], [0.91, 3.56, 16.31], [1.4, 6.69, 16.84], [1.81, 0.34, 17.07], [2.3, 2.31, 17.12], [0.49, 4.19, 18.18], [0.0, 6.16, 18.23], [3.21, 8.12, 18.46], [2.72, 2.94, 18.99], [1.47, 1.6, 19.69], [2.37, 5.75, 19.69], [2.72, 0.26, 20.38], [3.21, 3.39, 20.91], [0.0, 5.35, 21.14], [0.49, 7.32, 21.19], [2.3, 0.89, 22.25], [1.81, 2.86, 22.3], [1.4, 4.81, 22.53], [0.91, 7.95, 23.06], [3.28, 6.61, 23.75], [0.56, 2.45, 23.75], [0.91, 5.27, 24.45], [1.4, 0.09, 24.97], [1.81, 2.05, 25.21], [2.3, 4.02, 25.25], [0.49, 5.88, 26.31], [7.23, 7.85, 26.35], [3.17, 1.53, 26.61], [2.72, 4.7, 27.14], [1.42, 3.44, 27.88], [2.35, 7.39, 27.74], [2.64, 2.03, 28.5], [3.21, 5.2, 29.16], [7.2, 7.03, 29.25], [0.51, 0.63, 29.33], [2.33, 2.71, 30.4], [1.63, 4.63, 30.48], [1.19, 6.54, 30.72], [0.64, 1.4, 31.3], [1.05, 4.36, 32.65], [6.92, 2.69, 7.48], [5.14, 2.51, 8.19], [4.98, 4.85, 8.78], [5.22, 6.9, 9.03], [5.81, 0.57, 8.96], [4.08, 2.49, 10.11], [3.59, 4.43, 10.16], [6.89, 6.42, 10.29], [6.3, 1.22, 10.81], [5.07, 8.16, 11.52], [5.93, 4.09, 11.62], [6.35, 6.85, 12.23], [6.82, 1.68, 12.76], [3.63, 3.65, 13.01], [4.11, 5.61, 13.06], [5.92, 7.49, 14.12], [5.44, 1.15, 14.17], [5.02, 3.11, 14.4], [4.53, 6.24, 14.92], [6.9, 4.9, 15.62], [4.18, 0.75, 15.62], [4.53, 3.56, 16.31], [5.02, 6.69, 16.84], [5.44, 0.34, 17.07], [5.92, 2.31, 17.12], [4.11, 4.19, 18.18], [3.63, 6.16, 18.23], [6.83, 8.12, 18.46], [6.34, 2.94, 18.99], [5.09, 1.6, 19.69], [5.99, 5.75, 19.69], [6.34, 0.26, 20.38], [6.83, 3.39, 20.91], [3.63, 5.35, 21.14], [4.11, 7.32, 21.19], [5.92, 0.89, 22.25], [5.44, 2.86, 22.3], [5.02, 4.81, 22.53], [4.53, 7.95, 23.06], [6.9, 6.61, 23.75], [4.18, 2.45, 23.75], [4.53, 5.27, 24.45], [5.02, 0.09, 24.97], [5.44, 2.05, 25.21], [5.92, 4.02, 25.25], [4.13, 5.9, 26.31], [3.62, 7.87, 26.34], [6.83, 1.5, 26.59], [6.36, 4.65, 27.15], [5.12, 3.31, 27.93], [5.96, 7.46, 27.78], [6.41, 1.9, 28.52], [6.73, 5.13, 29.07], [3.54, 7.19, 29.28], [3.99, 0.79, 29.26], [6.14, 2.58, 30.42], [4.82, 4.1, 30.0], [4.76, 7.08, 30.97], [4.31, 1.46, 31.27], [4.69, 4.78, 32.32], [6.25, 5.56, 59.61], [1.42, 5.56, 58.08], [0.21, 3.48, 56.15], [2.61, 3.48, 54.24], [1.4, 5.56, 52.69], [0.22, 3.48, 49.95], [2.62, 3.48, 48.4], [1.41, 5.55, 46.47], [0.2, 3.48, 44.54], [2.61, 3.48, 42.99], [1.42, 5.56, 40.25], [0.21, 3.48, 38.7], [2.63, 3.5, 36.82], [1.62, 5.49, 34.59], [0.02, 2.99, 33.13], [6.25, 1.41, 59.61], [1.42, 1.41, 58.08], [0.21, 7.64, 56.15], [2.61, 7.63, 54.24], [1.4, 1.4, 52.69], [0.22, 7.63, 49.95], [2.62, 7.63, 48.4], [1.41, 1.4, 46.47], [0.2, 7.63, 44.54], [2.61, 7.63, 42.99], [1.42, 1.4, 40.25], [0.21, 7.63, 38.7], [2.65, 7.5, 36.7], [1.36, 1.35, 35.12], [0.37, 7.73, 33.29], [2.63, 7.64, 59.61], [5.04, 7.64, 58.08], [3.83, 5.56, 56.15], [6.24, 5.56, 54.24], [5.03, 7.63, 52.69], [3.84, 5.56, 49.95], [6.25, 5.56, 48.4], [5.03, 7.63, 46.47], [3.82, 5.56, 44.54], [6.23, 5.56, 42.99], [5.04, 7.63, 40.25], [3.83, 5.56, 38.7], [6.25, 5.59, 36.8], [5.23, 7.7, 34.93], [4.01, 6.43, 32.37], [2.63, 3.49, 59.61], [5.04, 3.48, 58.08], [3.83, 1.4, 56.15], [6.24, 1.4, 54.24], [5.03, 3.48, 52.69], [3.84, 1.4, 49.95], [6.25, 1.4, 48.4], [5.03, 3.48, 46.47], [3.82, 1.4, 44.54], [6.23, 1.4, 42.99], [5.04, 3.48, 40.25], [3.83, 1.4, 38.7], [6.21, 1.43, 36.8], [4.67, 4.06, 34.49], [3.81, 1.56, 33.65]], "largest_force_eV_per_A": 0.025}, "notes_on_the_results": {"warnings": ["The slab of Ag₂O₃ carries a field. The values are less sure for that.", "Alone, the slab of Ag₂O₃ has states deep in its gap, as a face that isn't fully reconstructed does. Its bare levels, the dipole and the work may therefore be far from a real surface's, and so may the line-up where the crystals hardly bond.", "Over the whole zone, and with spin–orbit coupling, HSE06 leaves Bi₂Se₃ next to no gap, so it has no band edges to line up.", "The joined cell has next to no gap in r²SCAN, so the offsets depend on how the states there are filled.", "The joined cell has rearranged, moving an atom of Se in Bi₂Se₃ by 1.3 Å, and another search could end elsewhere.", "The crystals have begun to react or mix, and the values include that. These atoms have lost at least half of their shortest bonds to their own crystal, and are bonded to the other: 1 O of Ag₂O₃ (from Ag to Se)."], "why_null": "Values of hse06_gap_eV, bare_ionisation_energy_eV, bare_electron_affinity_eV, valence_offset_eV, conduction_offset_eV and alignment that aren't known to be sound are left out."}, "run_times": ["structure search with the learned potential PET-MAD and D3 (180 atoms): 389 s on 16 vCPUs (AMD EPYC).", "r²SCAN+rVV10 potentials and edges of a bulk crystal in our DFT code, 2 runs (5 to 10 atoms): 10 s each on 16 vCPUs (Intel Xeon).", "HSE06 band edges of a bulk crystal in our DFT code, 2 runs (5 to 10 atoms): 9 to 29 s each on 16 vCPUs (AMD EPYC, Intel Xeon).", "r²SCAN+rVV10 relaxation of a slab in our DFT code, 3 runs (60 to 180 atoms): 16 to 1,418 s each on 16 vCPUs (AMD EPYC, Intel Xeon).", "r²SCAN+rVV10 single point of a slab in our DFT code (180 atoms): 385 s on 60 vCPUs (Intel Xeon).", "r²SCAN+rVV10 single point of a slab in our DFT code, 2 runs (60 to 120 atoms): 35 to 209 s each on 16 vCPUs (AMD EPYC, Intel Xeon).", "HSE06 band edges of Ag₂O₃, at listed points and over the zone, in our DFT code (10 atoms): 22 s on 16 vCPUs (AMD EPYC).", "HSE06 band edges of Bi₂Se₃, at listed points and over the zone, in our DFT code (5 atoms): 15 s on 16 vCPUs (AMD EPYC).", "HSE06 band edges of Bi₂Se₃ over the zone, without and with spin–orbit coupling, each started from r²SCAN, in our DFT code (5 atoms): 351 s on 16 vCPUs (Intel Xeon)."]}